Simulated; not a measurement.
{"series": "Adsorption of SiMe3F on monoclinic HfO₂(-111)", "what_changes": "how the surface is ended", "about": "These values are gathered from the members' own records, and the series may have further members that aren't given here. A pair of members is compared in the methods that have both. The methods disagree on it if two put it in opposite orders, each by more than any stated margin, and it's otherwise too close to tell if one is within that margin. Signs are counted likewise. A percentage is null where the mean size is within the margin. Agreement between methods doesn't show that they're right.", "quantities": [{"quantity": "adsorption energy, in eV", "methods_and_checks": ["Plane-wave PAW DFT, with one adsorbate in a periodic slab's cell. A learned potential proposed the poses, r²SCAN+rVV10 relaxed the best, and the other functionals took its lowest structure, which they relaxed again on metals and left as it was elsewhere, so another form may be lower in them. Each value is for the lowest structure found in which the adsorbate stays whole, counted from the clean slab and the free adsorbate, and is negative for binding. A member that reacted in every start, or in effect in its lowest structure, is missing. Reactions weren't searched for and no barrier was calculated, so a member with no remark on a lower product may be only metastable too. Members can also differ in their cell, as each one's coverage shows, and unlike surfaces in their slab's thickness and in how fully they're ended."], "members": [{"member": "bare monoclinic HfO₂(-111)", "note": "0.8 per nm²; F bonded to the surface's Hf at 2.29 Å; the search also met a lower product of a reaction, at -2.20 eV in r²SCAN+rVV10; its class is unchecked against measurements", "r²SCAN+rVV10": -1.11, "rev-vdW-DF2": -0.88, "RPBE-D3": -0.79, "HSE06-D3": -1.16, "ωB97M-V": -1.16}, {"member": "fluorinated monoclinic HfO₂(-111), with 18.3 F per nm²", "note": "0.8 per nm²; F bonded to the surface's Hf at 2.22 Å, with 1 Hf–F bond of the slab opened; counted from a metastable form of the clean slab; its class is unchecked against measurements", "r²SCAN+rVV10": -1.13, "rev-vdW-DF2": -0.9, "RPBE-D3": -0.73, "HSE06-D3": -1.2, "ωB97M-V": -1.16}, {"member": "hydroxylated monoclinic HfO₂(-111), with 2.3 terminal OH and 2.3 bridging OH per nm²", "note": "0.8 per nm²; F bonded to the surface's Hf at 2.27 Å; the search also met a lower product of a reaction, at -1.51 eV in r²SCAN+rVV10; its class is unchecked against measurements", "r²SCAN+rVV10": -1.05, "rev-vdW-DF2": -0.84, "RPBE-D3": -0.81, "HSE06-D3": -1.1, "ωB97M-V": -1.09}], "agreement": {"margin": 0.05, "all methods": {"on_each_member's_sign": {"agree": 3, "disagree": 0}, "on_each_pair's_order": {"agree": 0, "disagree": 1, "too_close_to_tell": 2}}, "rev-vdW-DF2 against r²SCAN+rVV10": {"on_each_member's_sign": {"agree": 3, "disagree": 0}, "on_each_pair's_order": {"agree": 1, "disagree": 0, "too_close_to_tell": 2}, "mean_difference": 0.223, "mean_absolute_difference_as_percent_of_the_mean_size": 20.4, "mean_absolute_difference_in_changes_between_members_as_percent_of_their_mean_size": 25.0}, "RPBE-D3 against r²SCAN+rVV10": {"on_each_member's_sign": {"agree": 3, "disagree": 0}, "on_each_pair's_order": {"agree": 0, "disagree": 1, "too_close_to_tell": 2}, "mean_difference": 0.32, "mean_absolute_difference_as_percent_of_the_mean_size": 29.2, "mean_absolute_difference_in_changes_between_members_as_percent_of_their_mean_size": 200.0}, "HSE06-D3 against r²SCAN+rVV10": {"on_each_member's_sign": {"agree": 3, "disagree": 0}, "on_each_pair's_order": {"agree": 2, "disagree": 0, "too_close_to_tell": 1}, "mean_difference": -0.0567, "mean_absolute_difference_as_percent_of_the_mean_size": 5.2, "mean_absolute_difference_in_changes_between_members_as_percent_of_their_mean_size": 25.0}, "ωB97M-V against r²SCAN+rVV10": {"on_each_member's_sign": {"agree": 3, "disagree": 0}, "on_each_pair's_order": {"agree": 2, "disagree": 0, "too_close_to_tell": 1}, "mean_difference": -0.04, "mean_absolute_difference_as_percent_of_the_mean_size": 3.6, "mean_absolute_difference_in_changes_between_members_as_percent_of_their_mean_size": 25.0}}}]}